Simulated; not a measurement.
{"material": "amorphous Si₁₆Sb₈Se₇₆", "family": "chalcogenide glasses", "design": {"Ge": 0, "As": 0, "Sb": 8, "Si": 16, "Ga": 0, "chalcogens": {"Se": 100}}, "nominal_atomic_percent": {"Si": 16, "Sb": 8, "Se": 76.0}, "method": "One small cell of this glass. Two learned potentials were used, both NEPs fitted to r²SCAN-D3. The second is the first, fitted further with 1,739 structures of Sb with S, Se or Te. The second quenched this cell from the melt, at the density of its own larger glasses. The first's quench, which is also among the runs, only gave the glass's own record its density. r²SCAN-D3 in the DFT code relaxed the atoms without spin, with the volume held, and HSE06 was run on the result. A gap lies between a cell's highest filled and lowest empty levels at Γ. The gap without tail states leaves about four orbitals per hundred atoms out of each band. The formation energy is from the elements' crystals, with no correction. The quench is many orders of magnitude faster than any real melt's, and the glass has no hydrogen or pores, so a deposited film may be denser or lighter. This composition may crystallise or unmix when it is really melted. The potentials' structures are approximate, which can leave the gaps a little too narrow, and the second's haven't been compared with measurements. No glass with Sb and without Ge was compared with measurements.", "check_against_measurements": "None of these values has been checked against measurements.", "atoms_in_the_cell": {"Sb": 6, "Se": 60, "Si": 13}, "shows_crystalline_order": false, "formation_energy_ev_per_atom": -0.214, "r2scan_gap_ev": null, "r2scan_gap_without_tail_states_ev": 1.78, "hse06_gap_ev": null, "hse06_gap_without_tail_states_ev": 2.352, "relaxation": {"converged": true, "largest_force_left_ev_per_angstrom": 0.022}, "structure_from_the_learned_potential": {"cubic_cell_side_angstrom": 13.541, "positions_angstrom": {"Sb": [[0.453, 0.403, 13.025], [8.088, 13.14, 9.16], [5.406, 1.781, 2.683], [1.139, 11.642, 7.954], [3.384, 10.881, 1.349], [12.853, 5.343, 10.52]], "Se": [[4.811, 1.679, 12.786], [0.065, 8.561, 4.109], [12.856, 10.36, 10.704], [8.32, 10.463, 3.32], [6.104, 3.26, 0.399], [7.774, 8.531, 6.325], [2.77, 11.203, 12.315], [12.58, 10.284, 7.249], [8.896, 7.222, 9.773], [8.329, 0.167, 1.668], [3.079, 6.47, 4.397], [8.103, 3.205, 4.024], [3.669, 2.973, 4.233], [9.7, 3.898, 11.551], [5.506, 12.947, 4.076], [7.931, 6.795, 13.163], [13.26, 10.306, 0.672], [12.196, 11.808, 3.676], [6.514, 9.744, 11.248], [1.116, 7.141, 9.892], [9.192, 6.824, 5.733], [11.482, 13.333, 12.693], [4.712, 9.765, 4.476], [9.958, 1.408, 9.084], [9.596, 11.007, 9.374], [13.521, 5.781, 6.925], [10.93, 5.011, 2.481], [1.606, 4.001, 13.074], [11.414, 1.688, 3.156], [13.041, 4.13, 5.314], [11.184, 8.061, 4.407], [1.656, 7.741, 12.125], [13.315, 2.761, 0.366], [2.114, 3.153, 10.936], [4.353, 4.578, 7.746], [6.552, 7.115, 2.993], [0.718, 2.243, 5.997], [3.995, 1.078, 6.935], [2.908, 9.781, 8.52], [4.777, 11.068, 7.904], [3.452, 8.26, 1.188], [4.311, 13.199, 8.806], [0.849, 1.211, 10.562], [9.837, 10.039, 13.071], [5.184, 6.658, 8.433], [6.461, 2.518, 10.129], [3.003, 4.739, 2.803], [7.843, 13.0, 11.742], [5.884, 11.278, 0.667], [12.608, 0.737, 6.775], [5.22, 6.41, 10.746], [11.571, 5.78, 8.285], [8.236, 4.497, 7.82], [8.707, 4.319, 1.997], [10.777, 7.346, 2.213], [1.875, 11.616, 5.437], [3.525, 0.835, 1.03], [9.29, 13.482, 5.384], [6.235, 1.699, 6.442], [11.63, 6.851, 12.27]], "Si": [[13.428, 10.572, 5.156], [9.176, 1.236, 3.507], [4.412, 7.906, 3.202], [0.902, 9.904, 12.284], [9.562, 6.161, 11.676], [7.135, 7.565, 11.174], [11.829, 11.102, 12.612], [8.612, 3.159, 9.648], [6.272, 3.371, 8.0], [8.528, 10.85, 11.379], [6.878, 12.08, 2.527], [6.857, 8.99, 4.258], [11.504, 0.122, 4.839]]}}, "structure_relaxed_by_dft": {"cubic_cell_side_angstrom": 13.541, "positions_angstrom": {"Sb": [[0.266, 0.203, 0.063], [8.155, 12.702, 8.926], [5.395, 1.949, 2.756], [1.08, 12.041, 8.021], [3.241, 10.999, 1.518], [13.159, 5.437, 10.05]], "Se": [[4.514, 1.727, 12.844], [0.992, 9.316, 3.76], [12.905, 10.284, 10.72], [7.978, 10.461, 3.204], [5.66, 3.571, 13.363], [7.277, 8.896, 6.408], [2.438, 11.455, 12.532], [12.821, 10.555, 6.922], [8.781, 6.63, 9.638], [8.295, 0.156, 1.628], [2.349, 6.566, 3.913], [7.884, 3.019, 4.118], [3.959, 3.243, 4.454], [10.536, 3.517, 11.069], [5.458, 13.207, 4.063], [8.354, 6.127, 13.056], [13.061, 9.89, 0.677], [12.615, 12.237, 3.54], [6.517, 9.144, 11.451], [1.393, 7.338, 9.762], [8.74, 7.096, 6.016], [11.412, 13.091, 12.841], [4.323, 9.867, 4.411], [10.282, 0.606, 9.276], [9.437, 10.444, 9.236], [0.208, 6.015, 6.597], [10.539, 5.179, 2.34], [1.337, 3.839, 13.322], [11.194, 1.852, 3.145], [13.232, 4.359, 5.026], [10.63, 7.857, 4.877], [1.951, 7.757, 12.009], [12.938, 2.742, 0.268], [2.166, 2.792, 11.287], [5.287, 4.988, 7.347], [6.134, 7.035, 3.319], [0.717, 2.309, 5.55], [3.926, 1.447, 8.127], [2.79, 10.148, 8.737], [4.71, 11.394, 8.266], [3.668, 8.501, 0.986], [4.648, 13.319, 9.608], [0.768, 1.006, 11.053], [9.735, 9.78, 12.962], [5.349, 6.918, 8.71], [7.049, 2.7, 10.098], [3.038, 4.64, 2.732], [7.549, 12.557, 11.444], [5.572, 11.761, 0.554], [12.492, 1.174, 6.663], [5.197, 5.974, 10.872], [11.849, 6.293, 7.971], [9.036, 3.627, 7.375], [8.467, 4.129, 2.062], [10.137, 7.468, 2.616], [2.081, 12.481, 5.69], [3.162, 1.316, 1.164], [9.384, 13.278, 5.333], [5.842, 1.709, 6.763], [11.867, 6.644, 11.977]], "Si": [[0.43, 11.036, 4.991], [9.093, 1.109, 3.554], [4.027, 7.939, 3.174], [0.876, 9.774, 12.361], [9.896, 5.705, 11.409], [7.217, 6.992, 11.255], [11.73, 10.842, 12.63], [9.235, 2.615, 9.426], [6.837, 3.428, 7.946], [8.395, 10.452, 11.256], [6.719, 12.211, 2.44], [6.479, 9.086, 4.267], [11.573, 0.274, 4.776]]}}, "notes_on_the_results": {"why_null": "Values of r2scan_gap_ev and hse06_gap_ev that aren't known to be sound are left out."}, "run_times": ["the first learned potential's quench at 0.5 K/ps in LAMMPS, 4 melts to a run, 4 runs (400 atoms): 4,606 to 7,024 s each on 4 vCPUs (AMD EPYC).", "the second learned potential's quench at 0.5 K/ps in LAMMPS, 16 melts to a run: 7,184 s on 16 vCPUs (AMD EPYC).", "the second learned potential's quench of small cells in LAMMPS, 6 cells to a run: 99 s on 8 vCPUs (Intel Xeon).", "r²SCAN-D3 relaxation of the atoms in the DFT code, 6 cells to a run: 476 s on 16 vCPUs (Intel Xeon).", "HSE06 single point, 6 cells to a run: 256 s on 16 vCPUs (Intel Xeon).", "r²SCAN-D3 single point, 6 cells to a run: 144 s on 16 vCPUs (Intel Xeon)."]}